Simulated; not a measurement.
{"series": "Adsorption of the compounds MMe3 on bare bixbyite In₂O₃(111)", "what_changes": "the central atom M", "about": "These values are gathered from the members' own records, and the series may have further members that aren't given here. A pair of members is compared in the methods that have both. The methods disagree on it if two put it in opposite orders, each by more than any stated margin, and it's otherwise too close to tell if one is within that margin. Signs are counted likewise. A percentage is null where the mean size is within the margin. Agreement between methods doesn't show that they're right.", "quantities": [{"quantity": "adsorption energy, in eV", "methods_and_checks": ["Plane-wave PAW DFT, with one adsorbate in a periodic slab's cell. A learned potential proposed the poses, r²SCAN+rVV10 relaxed the best, and the other functionals took its lowest structure, which they relaxed again on metals and left as it was elsewhere, so another form may be lower in them. Each value is for the lowest structure found in which the adsorbate stays whole, counted from the clean slab and the free adsorbate, and is negative for binding. A member that reacted in every start, or in effect in its lowest structure, is missing. Reactions weren't searched for and no barrier was calculated, so a member with no remark on a lower product may be only metastable too. Members can also differ in their cell, as each one's coverage shows, and unlike surfaces in their slab's thickness and in how fully they're ended."], "members": [{"member": "AlMe3", "note": "0.6 per nm²; Al bonded to the surface's O at 1.79 Å; counted from the monomer, though its vapour can be largely dimers; the search also met a lower product of a reaction, at -4.35 eV in r²SCAN+rVV10; that product may have a partly filled band, so its energy may depend more than usual on the coverage; its class is unchecked against measurements; its own record has a doubt", "r²SCAN+rVV10": -2.45, "rev-vdW-DF2": -2.03, "RPBE-D3": -1.88, "HSE06-D3": -2.53, "ωB97M-V": -2.5}, {"member": "GaMe3", "note": "0.6 per nm²; Ga bonded to the surface's O at 2.02 Å; the search also met a lower product of a reaction, at -2.08 eV in r²SCAN+rVV10; that product may have a partly filled band, so its energy may depend more than usual on the coverage; its class is unchecked against measurements; its own record has a doubt", "r²SCAN+rVV10": -1.63, "rev-vdW-DF2": -1.19, "RPBE-D3": -0.98, "HSE06-D3": -1.65, "ωB97M-V": -1.62}, {"member": "InMe3", "note": "0.6 per nm²; In bonded to the surface's O at 2.19 Å; the search also met a lower product of a reaction, at -2.16 eV in r²SCAN+rVV10; that product may have a partly filled band, so its energy may depend more than usual on the coverage; its class is unchecked against measurements; its own record has a doubt", "r²SCAN+rVV10": -1.64, "rev-vdW-DF2": -1.22, "RPBE-D3": -1.02, "HSE06-D3": -1.63, "ωB97M-V": -1.61}], "agreement": {"margin": 0.05, "all methods": {"on_each_member's_sign": {"agree": 3, "disagree": 0}, "on_each_pair's_order": {"agree": 2, "disagree": 0, "too_close_to_tell": 1}}, "rev-vdW-DF2 against r²SCAN+rVV10": {"on_each_member's_sign": {"agree": 3, "disagree": 0}, "on_each_pair's_order": {"agree": 2, "disagree": 0, "too_close_to_tell": 1}, "mean_difference": 0.427, "mean_absolute_difference_as_percent_of_the_mean_size": 22.4, "mean_absolute_difference_in_changes_between_members_as_percent_of_their_mean_size": 2.4}, "RPBE-D3 against r²SCAN+rVV10": {"on_each_member's_sign": {"agree": 3, "disagree": 0}, "on_each_pair's_order": {"agree": 2, "disagree": 0, "too_close_to_tell": 1}, "mean_difference": 0.613, "mean_absolute_difference_as_percent_of_the_mean_size": 32.2, "mean_absolute_difference_in_changes_between_members_as_percent_of_their_mean_size": 9.8}, "HSE06-D3 against r²SCAN+rVV10": {"on_each_member's_sign": {"agree": 3, "disagree": 0}, "on_each_pair's_order": {"agree": 2, "disagree": 0, "too_close_to_tell": 1}, "mean_difference": -0.03, "mean_absolute_difference_as_percent_of_the_mean_size": 1.9, "mean_absolute_difference_in_changes_between_members_as_percent_of_their_mean_size": 11.0}, "ωB97M-V against r²SCAN+rVV10": {"on_each_member's_sign": {"agree": 3, "disagree": 0}, "on_each_pair's_order": {"agree": 2, "disagree": 0, "too_close_to_tell": 1}, "mean_difference": -0.00333, "mean_absolute_difference_as_percent_of_the_mean_size": 1.6, "mean_absolute_difference_in_changes_between_members_as_percent_of_their_mean_size": 9.8}}}]}